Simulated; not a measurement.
{"subject": "Segregation of N to the Σ3 (110) twist boundary of W (bcc)", "series": ["Guests at the Σ3 (110) twist boundary of W (bcc), in which the guest changes", "N at the grain boundaries of W (bcc), in which the boundary changes", "N at the Σ3 (110) twist boundary of bcc metals, in which the host changes"], "method": "Plane-wave PAW r²SCAN, at a cutoff of 510 eV, with no spin–orbit coupling, zero-point energy or entropy. The periodic cell has 156 sites and one guest for every 0.85 nm² of the boundary, 9.5 Å from its images. Its size is fixed, and its second boundary, whose atoms are held, is 15.9 Å away. The learned potential PET-MAD proposed forms at the boundary from 64 starts. r²SCAN relaxed 7 of those forms, mostly the likeliest to be lowest. The perfect crystal, in a cell of 128 sites, was searched likewise. The starts had the guest both on sites and in holes, and an atom that it replaces goes to the perfect crystal. The boundary has more symmetry than the whole cell, so some of the forms that were relaxed may be near copies. Only the lowest of any that match is listed. A guest beside a vacancy wasn't tried, and a large one may lie lower there. Relaxations ran to 0.015 eV/Å, looser than the program's default, on 4 k-points with a Gaussian smearing of 0.25 eV. Each energy is a single point on 25 k-points, at a smearing of 0.15 eV, with a search for lower electronic states, extrapolated to no smearing. In those the program solves a few k-points and interpolates to the rest, which isn't its default, and the search's trials take a coarser mesh. The other cells' meshes are about as dense. The other methods are such single points on r²SCAN's lowest structures, scaled to their own volume of W: PBEsol (480 eV, lengths × 0.9952) and RPBE (480 eV, lengths × 1.0091). Neighbours are an element's atoms up to 1.25 times as far as its nearest. A segregation energy is a form's energy less that of the guest's lowest form in the perfect crystal, so a negative one means that the boundary binds it. Whether the guest would dissolve or precipitate isn't tested.", "known_errors": "In our tests on 14 cases in metals, twice the area moved the lowest segregation energy by 0.04 eV on average (6% of the mean size, and at most 0.20 eV), and the change in the work of separation by 0.05 eV on average (5% of the mean size, and at most 0.39 eV). Harder searches on other potentials found a form over 0.05 eV lower, in the bulk or at the boundary, in none of 40 random cases, and on the faces in 1 of 40.", "lab_check": "This sort missed its lab check, of segregation energies in metals. Differences between guests' enthalpies in one metal were off by 0.43 eV, or 139% of their measured size. The median of three of our higher-energy boundaries stood for a polycrystal. Ours is the lowest site's energy at 0 K, while a measurement is made hot, and averages over many sites.", "clean_boundary": {"method": "r²SCAN", "crystal": "bcc", "sigma": 3, "disorientation_deg": 60.0, "energy_J_m2": 0.885, "excess_volume_A": 0.08, "work_of_separation_J_m2": 6.17, "roomiest_hole_radius_A": 1.96, "roomiest_hole_radius_in_the_bulk_A": 1.77, "repeat_in_coincidence_cells": 1, "found_by": "A search of 3,055 trials on interatomic potentials, ranked by the learned PET-MAD, varied the grains' slide, the boundary's number of atoms and its repeat, at the crystal's composition. r²SCAN relaxed the lowest candidates, and this is the lowest of those that ended soundly, or the simplest that ties with it."}, "in_the_perfect_crystal": [{"form": "interstitial", "r²SCAN": {"nearest_site_of_the_clean_cell_A": 1.58, "guest_to_neighbours_A": {"W": [1.91, 1.91, 2.21, 2.21, 2.21, 2.21]}, "guest_Voronoi_volume_A3": 9.4, "largest_move_of_the_host_A": 0.33, "guest_Bader_charge_e": -1.66}}, {"form": "in place of W", "r²SCAN": {"site_without_the_guest": {"neighbours": "14 W at a mean 2.92 Å", "Voronoi_volume_A3": 15.9}, "guest_off_that_site_A": 1.36, "guest_to_neighbours_A": {"W": [2.04, 2.14, 2.14, 2.14, 2.14]}, "guest_Voronoi_volume_A3": 13.1, "largest_move_of_the_host_A": 0.23, "guest_Bader_charge_e": -1.5, "above_the_lowest_eV": 0.93}}], "at_the_boundary": [{"form": "interstitial, on the plane", "r²SCAN": {"nearest_site_of_the_clean_cell_A": 1.85, "guest_to_neighbours_A": {"W": [2.02, 2.02, 2.07, 2.07, 2.24, 2.25]}, "guest_Voronoi_volume_A3": 9.4, "largest_move_of_the_host_A": 0.17, "guest_Bader_charge_e": -1.66, "segregation_energy_eV": -1.71}}, {"form": "interstitial, 1.1 Å from the plane", "r²SCAN": {"nearest_site_of_the_clean_cell_A": 1.58, "guest_to_neighbours_A": {"W": [1.95, 1.95, 2.18, 2.18, 2.24, 2.25]}, "guest_Voronoi_volume_A3": 9.5, "largest_move_of_the_host_A": 0.38, "guest_Bader_charge_e": -1.66, "segregation_energy_eV": -0.97}}, {"form": "interstitial, 1.2 Å from the plane", "r²SCAN": {"nearest_site_of_the_clean_cell_A": 1.58, "guest_to_neighbours_A": {"W": [1.94, 1.94, 2.18, 2.19, 2.24, 2.25]}, "guest_Voronoi_volume_A3": 9.5, "largest_move_of_the_host_A": 0.37, "guest_Bader_charge_e": -1.66, "segregation_energy_eV": -0.95}}, {"form": "interstitial, on the plane", "r²SCAN": {"nearest_site_of_the_clean_cell_A": 1.58, "guest_to_neighbours_A": {"W": [1.94, 1.97, 2.1, 2.18, 2.21, 2.34]}, "guest_Voronoi_volume_A3": 9.6, "largest_move_of_the_host_A": 0.4, "guest_Bader_charge_e": -1.64, "segregation_energy_eV": -0.92}}, {"form": "interstitial, 2.1 Å from the plane", "r²SCAN": {"nearest_site_of_the_clean_cell_A": 1.44, "guest_to_neighbours_A": {"W": [1.94, 1.95, 2.15, 2.21, 2.22, 2.23]}, "guest_Voronoi_volume_A3": 9.4, "largest_move_of_the_host_A": 0.52, "guest_Bader_charge_e": -1.66, "segregation_energy_eV": -0.8}}], "lowest_form": {"segregation_energy_eV": {"r²SCAN": -1.71, "PBEsol": -1.67, "RPBE": -1.56}, "agreement": "The methods agree on the sign. In r²SCAN, PBEsol and RPBE the boundary binds the guest. They span 0.15 eV, or 9% of the largest."}, "cohesion": {"method": "The cell is parted at the weakest cut that was found for the clean boundary (others may be as weak) by 13 Å of vacuum, with a dipole correction, and relaxed. The change in the work of separation is the guest's energy on the faces less that in its lowest form at the boundary (Rice and Wang's measure), so a positive one strengthens it and a negative one embrittles it. This is ideal brittle parting, with no plasticity, and it matters only as far as the guest gathers there. r²SCAN relaxed 2 of the potential's forms on the faces.", "lab_check": "This sort passed its lab check, of the sign of a guest's effect on cohesion in metals. Most of those measurements are loose, and the size of the change is unchecked.", "with_the_guest_in_its_lowest_form_on_or_just_under_either_face": {"form": "added, 1.2 Å beyond the outermost plane of a face", "r²SCAN": {"guest_to_neighbours_A": {"W": [1.95, 1.95, 2.37]}, "largest_move_of_the_host_A": 0.07, "guest_Bader_charge_e": -1.35, "change_in_work_function_eV": 0.06, "segregation_energy_eV": -3.49}, "change_in_work_of_separation_eV_per_guest": {"r²SCAN": -1.78, "PBEsol": -1.57, "RPBE": -1.79}, "at_this_coverage": {"r²SCAN": {"J_m2": -0.33, "percent_of_the_clean_work": -5.4}}, "agreement": "The methods agree on the sign. In r²SCAN, PBEsol and RPBE it lowers the work of separation of the boundary. They span 0.22 eV, or 12% of the largest."}, "with_the_guest_left_where_that_cut_finds_it": {"form": "added, 1.2 Å beyond the outermost plane of a face", "r²SCAN": {"guest_to_neighbours_A": {"W": [1.97, 1.97, 2.13]}, "largest_move_of_the_host_A": 0.08, "guest_Bader_charge_e": -1.36, "change_in_work_function_eV": 0.06, "segregation_energy_eV": -3.48}, "change_in_work_of_separation_eV_per_guest": {"r²SCAN": -1.77, "PBEsol": -1.56, "RPBE": -1.8}, "at_this_coverage": {"r²SCAN": {"J_m2": -0.33, "percent_of_the_clean_work": -5.4}}, "agreement": "The methods agree on the sign. In r²SCAN, PBEsol and RPBE it lowers the work of this parting, which isn't the easiest. They span 0.24 eV, or 13% of the largest."}}, "structure": {"about": "The lowest form at the boundary, relaxed in r²SCAN, in Å, from the guest outwards. The boundary is normal to z.", "cell": [[7.762, 5.489, 0.0], [-7.762, 5.489, 0.0], [3.881, 0.0, 29.292]], "atoms": "N 0.00 0.00 0.00; W -0.73 -1.37 -1.29; W 0.74 -1.37 1.28; W 0.69 1.52 1.23; W -0.68 1.52 -1.23; W -1.92 -0.31 1.11; W 1.93 -0.31 -1.11; W -1.94 2.46 1.12; W 1.95 2.45 -1.13; W -3.24 0.60 -1.21; W 3.25 0.59 1.20; W -0.62 0.58 3.42; W 0.63 0.58 -3.43; W -1.92 -3.08 1.12; W 1.93 -3.07 -1.12; W -1.95 -0.33 -3.44; W 1.96 -0.33 3.43; W -3.24 -2.17 -1.21; W 3.25 -2.17 1.20; W -0.63 -2.17 3.42; W 0.64 -2.17 -3.42; W -0.66 -4.03 -1.20; W 0.67 -4.03 1.20; W 0.67 4.23 1.19; W -0.66 4.24 -1.20; W -1.96 2.42 -3.45; W 1.97 2.42 3.44; W -4.52 0.59 1.20; W 4.52 0.59 -1.20; W -0.63 3.32 3.41; W 0.64 3.33 -3.41; W -3.21 -1.24 3.40; W 3.21 -1.24 -3.41; W -3.21 1.49 3.41; W 3.21 1.49 -3.41; W -1.96 -3.09 -3.45; W 1.97 -3.10 3.45; W -4.52 -2.15 1.19; W 4.53 -2.14 -1.20; W -4.54 -1.25 -3.42; W 4.55 -1.25 3.42; W -0.66 -1.25 -5.66; W 0.67 -1.25 5.66; W -4.55 1.50 -3.41; W 4.55 1.50 3.41; W -0.66 1.50 -5.66; W 0.67 1.49 5.66; W -5.82 -0.33 -1.12; W 5.83 -0.33 1.12; W -1.92 -0.34 5.65; W 1.93 -0.33 -5.65; W -1.92 2.41 5.65; W 1.93 2.41 -5.65; W -3.25 0.59 -5.66; W 3.26 0.58 5.66; W -1.93 -3.08 5.65; W 1.93 -3.08 -5.65; W -5.80 -0.34 3.43; W 5.81 -0.33 -3.43; W -3.25 -2.16 -5.65; W 3.26 -2.17 5.65; W -0.66 -4.00 -5.66; W 0.67 -4.00 5.66; W 0.67 4.24 5.66; W -0.66 4.24 -5.66; W -4.50 0.58 5.66; W 4.51 0.58 -5.65; W -3.25 3.33 -5.66; W 3.26 3.33 5.66; W -7.12 0.58 -3.42; W 7.13 0.58 3.41; W 0.64 0.58 -7.89; W -0.63 0.58 7.89; W -5.83 -0.33 -5.65; W 5.84 -0.34 5.65; W -1.95 -0.33 -7.89; W 1.96 -0.34 7.90; W 0.64 -2.17 -7.89; W -0.63 -2.16 7.89; W -1.95 2.41 -7.89; W 1.96 2.41 7.90; W 0.64 3.32 -7.89; W -0.63 3.33 7.89; W 3.22 -1.25 -7.89; W -3.22 -1.25 7.89; W -3.22 1.49 7.89; W 3.22 1.50 -7.89; W -1.95 -3.08 -7.89; W 1.96 -3.08 7.90; W -4.54 -1.25 -7.89; W 4.54 -1.25 7.89; W -4.54 1.50 -7.89; W 4.54 1.49 7.89; W 5.81 -0.33 -7.89; W -5.81 -0.34 7.90; W -0.65 -1.25 -10.13; W 0.66 -1.25 10.13; W -0.65 1.49 -10.13; W 0.66 1.49 10.13; W -1.93 -0.33 10.12; W 1.94 -0.33 -10.13; W -1.93 2.41 10.12; W 1.94 2.41 -10.13; W -7.12 0.58 -7.89; W -3.24 0.58 -10.13; W 7.13 0.58 7.89; W 3.24 0.58 10.13; W -1.93 -3.08 10.12; W 1.94 -3.08 -10.13; W -3.24 -2.16 -10.13; W 3.24 -2.17 10.13; W -0.65 -4.00 -10.13; W 0.66 -3.99 10.13; W -0.65 4.24 -10.13; W 0.66 4.24 10.13; W 4.52 0.58 -10.13; W -4.52 0.58 10.13; W -3.24 3.33 -10.13; W 3.24 3.32 10.13; W 5.83 -0.34 10.12; W -5.82 -0.34 -10.13; W -0.65 0.59 12.34; W 0.65 0.58 -12.36; W -1.94 -0.33 -12.35; W -0.65 -2.15 12.34; W 1.95 -0.33 12.41; W 0.65 -2.16 -12.36; W -1.94 2.41 -12.35; W 1.95 2.41 12.41; W -0.65 3.34 12.34; W -3.22 -1.26 12.34; W 0.65 3.33 -12.36; W -3.22 1.48 12.34; W 3.23 -1.25 -12.36; W 3.23 1.49 -12.36; W -1.94 -3.08 -12.35; W 1.95 -3.08 12.41; W 4.54 -1.26 12.34; W -4.53 -1.25 -12.36; W 4.54 1.48 12.34; W -4.53 1.50 -12.36; W -1.94 5.15 -12.35; W 1.95 5.15 12.41; W 7.11 0.59 12.34; W -7.11 0.58 -12.36; W -0.65 -1.26 -14.57; W -0.65 1.48 -14.57; W 1.95 -0.33 -14.64; W -3.22 0.59 -14.57; W 1.95 2.41 -14.64; W -3.22 -2.15 -14.57; W -0.65 -4.00 -14.57; W -0.65 4.23 -14.57; W 4.54 0.59 -14.57; W -3.22 3.34 -14.57; W -5.82 -0.33 -14.64; W -5.82 2.41 -14.64"}, "run_times": ["relaxations with the learned potential PET-MAD, which propose the guest's sites, 4 runs (128 to 156 atoms): 81 to 134 s each on 16 vCPUs (AMD EPYC, Intel Xeon).", "r²SCAN relaxation, 3 runs (128 to 129 atoms): 126 to 287 s each on 8 vCPUs (AMD EPYC).", "r²SCAN single point, with a search for lower electronic states, in the DFT code, 3 runs (128 to 129 atoms): 486 to 1,321 s each on 16 vCPUs (AMD EPYC, Intel Xeon).", "PBEsol stresses of the perfect crystal, for its lattice, in the DFT code (1 atoms): 4 s on 16 vCPUs (AMD EPYC).", "PBEsol single point, with a search for lower electronic states, in the DFT code, 6 runs (129 to 157 atoms): 17 to 62 s each on one H100.", "PBEsol single point, with a search for lower electronic states, in the DFT code (128 atoms): 142 s on 16 vCPUs (Intel Xeon).", "RPBE stresses of the perfect crystal, for its lattice, in the DFT code (1 atoms): 5 s on 16 vCPUs (AMD EPYC).", "RPBE single point, with a search for lower electronic states, in the DFT code, 7 runs (128 to 157 atoms): 15 to 42 s each on one H100.", "r²SCAN relaxation, 4 runs (156 to 157 atoms): 198 to 1,105 s each on 16 vCPUs (AMD EPYC, AMD EPYC 9755, Intel Xeon, Intel Xeon 6975P-C).", "r²SCAN relaxation, 10 runs (156 to 157 atoms): 13 to 22 s each on one H100.", "r²SCAN single point, with a search for lower electronic states, in the DFT code, 10 runs (156 to 157 atoms): 64 to 120 s each on one H100.", "r²SCAN single point, with a search for lower electronic states, in the DFT code, in which at least one calculation stopped for want of memory, 2 runs: 148 to 219 s each on 16 vCPUs (AMD EPYC, Intel Xeon)."]}